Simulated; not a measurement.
{"series": "Ordered monolayers: R = 11-hydroxyundecyl; bare GaN(10-10); 4.06 molecules per nm²", "what_changes": "the head", "about": "These values are gathered from the members' own records, and the series may have further members that aren't given here. A pair of members is compared in the methods that have both. The methods disagree on it if two put it in opposite orders, each by more than any stated margin, and it's otherwise too close to tell if one is within that margin. Signs are counted likewise. A percentage is null where the mean size is within the margin. Agreement between methods doesn't show that they're right.", "quantities": [{"quantity": "the energy of the equation, per molecule, in eV", "methods_and_checks": ["Plane-wave PAW DFT in VASP 6.6.1, at 0 K with no vibrations. rev-vdW-DF2 relaxed the structures, and r²SCAN+rVV10, optB88-vdW and BEEF-vdW are single points on those. These calculations missed our marks against measured monolayers, as their changes of work function are off by 69 to 87%, mostly too negative, and their energies are unchecked. A second, harder search of 55 random layers found a packing over 0.1 eV lower for 3 of them, by up to 0.3 eV (16%). It moved their changes of work function, which depend strongly on the packing, by about 0.14 eV (12%) on average, and by up to 1.6 eV."], "members": [{"member": "R–COOH → RCOO* + H*", "rev-vdW-DF2": -3.98, "r²SCAN+rVV10": -4.27, "optB88-vdW": -4.5, "BEEF-vdW": -3.56}, {"member": "R–PO(OH)₂ → RPO₃H* + H*", "note": "Protons moved as it relaxed. In each cell the molecules have given 3 to the face, where by the equation they give 2. The values are of the relaxed structure.", "rev-vdW-DF2": -5.19, "r²SCAN+rVV10": -5.56, "optB88-vdW": -5.76, "BEEF-vdW": -4.68}, {"member": "R–SH → RS* + H*", "rev-vdW-DF2": -3.68, "r²SCAN+rVV10": -3.91, "optB88-vdW": -4.15, "BEEF-vdW": -3.19}], "agreement": {"margin": 0.1, "all methods": {"on_each_member's_sign": {"agree": 3, "disagree": 0}, "on_each_pair's_order": {"agree": 3, "disagree": 0}}, "r²SCAN+rVV10 against rev-vdW-DF2": {"on_each_member's_sign": {"agree": 3, "disagree": 0}, "on_each_pair's_order": {"agree": 3, "disagree": 0}, "mean_difference": -0.297, "mean_absolute_difference_as_percent_of_the_mean_size": 6.9, "mean_absolute_difference_in_changes_between_members_as_percent_of_their_mean_size": 9.3}, "optB88-vdW against rev-vdW-DF2": {"on_each_member's_sign": {"agree": 3, "disagree": 0}, "on_each_pair's_order": {"agree": 3, "disagree": 0}, "mean_difference": -0.52, "mean_absolute_difference_as_percent_of_the_mean_size": 12.1, "mean_absolute_difference_in_changes_between_members_as_percent_of_their_mean_size": 6.6}, "BEEF-vdW against rev-vdW-DF2": {"on_each_member's_sign": {"agree": 3, "disagree": 0}, "on_each_pair's_order": {"agree": 3, "disagree": 0}, "mean_difference": 0.473, "mean_absolute_difference_as_percent_of_the_mean_size": 11.1, "mean_absolute_difference_in_changes_between_members_as_percent_of_their_mean_size": 6.0}}}, {"quantity": "the change of work function, in eV", "methods_and_checks": ["Plane-wave PAW DFT in VASP 6.6.1, at 0 K with no vibrations. rev-vdW-DF2 relaxed the structures, and r²SCAN+rVV10, optB88-vdW and BEEF-vdW are single points on those. These calculations missed our marks against measured monolayers, as their changes of work function are off by 69 to 87%, mostly too negative, and their energies are unchecked. A second, harder search of 55 random layers found a packing over 0.1 eV lower for 3 of them, by up to 0.3 eV (16%). It moved their changes of work function, which depend strongly on the packing, by about 0.14 eV (12%) on average, and by up to 1.6 eV."], "members": [{"member": "R–COOH → RCOO* + H*", "rev-vdW-DF2": -0.24, "r²SCAN+rVV10": -0.21, "optB88-vdW": -0.22, "BEEF-vdW": -0.1}, {"member": "R–PO(OH)₂ → RPO₃H* + H*", "note": "Protons moved as it relaxed. In each cell the molecules have given 3 to the face, where by the equation they give 2. The values are of the relaxed structure.", "rev-vdW-DF2": 1.4, "r²SCAN+rVV10": 1.52, "optB88-vdW": 1.43, "BEEF-vdW": 1.59}, {"member": "R–SH → RS* + H*", "rev-vdW-DF2": -0.99, "r²SCAN+rVV10": -0.94, "optB88-vdW": -0.98, "BEEF-vdW": -0.85}], "agreement": {"margin": 0.3, "all methods": {"on_each_member's_sign": {"agree": 2, "disagree": 0, "too_close_to_tell": 1}, "on_each_pair's_order": {"agree": 3, "disagree": 0}}, "r²SCAN+rVV10 against rev-vdW-DF2": {"on_each_member's_sign": {"agree": 2, "disagree": 0, "too_close_to_tell": 1}, "on_each_pair's_order": {"agree": 3, "disagree": 0}, "mean_difference": 0.0667, "mean_absolute_difference_as_percent_of_the_mean_size": 7.6, "mean_absolute_difference_in_changes_between_members_as_percent_of_their_mean_size": 3.8}, "optB88-vdW against rev-vdW-DF2": {"on_each_member's_sign": {"agree": 2, "disagree": 0, "too_close_to_tell": 1}, "on_each_pair's_order": {"agree": 3, "disagree": 0}, "mean_difference": 0.02, "mean_absolute_difference_as_percent_of_the_mean_size": 2.3, "mean_absolute_difference_in_changes_between_members_as_percent_of_their_mean_size": 0.8}, "BEEF-vdW against rev-vdW-DF2": {"on_each_member's_sign": {"agree": 2, "disagree": 0, "too_close_to_tell": 1}, "on_each_pair's_order": {"agree": 3, "disagree": 0}, "mean_difference": 0.157, "mean_absolute_difference_as_percent_of_the_mean_size": 17.9, "mean_absolute_difference_in_changes_between_members_as_percent_of_their_mean_size": 2.1}}}]}